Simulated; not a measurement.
{"property": "local vibrational modes of a defect", "host": "crystalline InGaZnO₄, with Ga and Zn ordered in rows", "formula": "InGaZnO4", "defect": "Si on a site of Ga paired with an interstitial O", "symbol": "Si_Ga–O_i", "charge": "+1", "space_group_of_the_host": "P2/m", "series": ["Local modes of an interstitial O paired with another defect, in crystalline InGaZnO₄, with Ga and Zn ordered in rows", "Local modes of Si_Ga–O_i in crystalline InGaZnO₄, with Ga and Zn ordered in rows, by charge", "Local modes of Si_Ga–O_i(+1) across hosts"], "method": "Every value is calculated by DFT, and not measured, in the plane-wave PAW program VASP 6.6.1, and is in the meta-GGA r²SCAN unless it's under another method's name. The cell has 84 sites, on the lattice of r²SCAN in our DFT code, with one mean-value k-point, a cutoff of 500 eV and the PAW files Ga_d_GW, In_d, O_GW_new, Si and Zn_GW. Its charge has a uniform background, and its forces no correction for that. Each run began with a rough one in PBEsol, from neutral atoms, whose mismatch in charge can set off a BRMIX warning there. The form and spin that it starts from were the lowest at this charge in HSE06, in a search of many sites, shapes and spins in our DFT code, on an earlier build, in which this charge is stable for some Fermi levels. That leaves out states whose carrier spreads into the host's bands. Such a search misses a lower form in about 4% of cases. r²SCAN relaxed that start, and moved each light atom (O#1 and Si#2) by ±0.02 Å along three axes. The other force constants began as the perfect supercell's in r²SCAN, with guessed springs for new bonds. Those that a local mode needs were then calculated, by further moves along it, until at least 95% of it lay along calculated moves. That analysis is by our own code. To compare methods, the screened hybrid HSE06 and the GGAs PBEsol and RPBE were each set to relax the defect in that cell, and to move it there along the highest of those modes, up to three (only the highest of a degenerate set), allowing for a small change in their shape. All keep that one lattice. Each method's own would change its values. There is no dispersion term, spin–orbit coupling, temperature or zero-point expansion of the lattice.", "lab_check": "For modes of heavier atoms, r²SCAN passed a check against 45 measured lines in semiconductors, with none in an oxide. It found no mode for one. Its harmonic values of the rest were 2.0% off on average and 9% at worst, and its changes between defects in one host were 8% off, with the right sign in 269 of the 270 that were over 3%. HSE06 was about 2% off, and PBEsol and RPBE 3 to 4% too low. Over both H and heavier atoms, 45 isotope shifts were 4.6% off. Most of the measured lines were read in abstracts, reviews and tables, and no mode in a gap of the host's bands was among them.", "known_error": "In 95 defects in oxides, nitrides and other crystals with wide gaps, a cell of about twice this size changed local modes by 0.5% on average and 2.6% at most, but for one that relaxed otherwise. A 2×2×2 k-mesh changed those of about 120 defects by 0.2% on average and 3% at most. Harder PAW files at 950 eV changed 115 defects' modes by 0.5% on average and 7% at most. Moving every atom changed three defects' by at most 0.2%. A mode near a band's edge can count as local in one cell and not in another, and one can be missed if it's weakly localised, above all in a gap, or if it lies mostly on a displaced neighbour. Under 1,000 cm⁻¹ HSE06's values, which come from its forces, are now and then rough. ", "definitions": "A local mode here lies outside the perfect crystal's phonon bands (over 1% above their top, or in a gap and 2.5% clear of them), and has at least 30% of its kinetic energy on the light atoms and their neighbours. The defect's other atoms may have modes of their own, which are given apart, and only where they were calculated and lie over 2% above the bands. The point group is that of the atoms within about 3 Å of the defect, to 0.05 Å. Modes that it makes degenerate are given as one, at their mean, since the cell's shape and its k-points can split them, and can lower the point group too. Wavenumbers are harmonic unless they're called anharmonic, and are for each element's commonest isotope. Whether a mode shows in infrared absorption or Raman scattering isn't calculated. A light atom's force constants and own wavenumbers are with every other atom held, along its three principal axes, and aren't lines of a spectrum. Its quartiles are those of the wavenumbers among which its kinetic energy along that axis is shared once all atoms move. Inside the host's bands these are rough, since they rest mostly on the perfect crystal's force constants, and are no sharp lines. A small v is a vacancy.", "structure_in_r²SCAN": {"shape": "One Si lies 0.31 Å from a 5-fold site of Ga, with 5 O at 1.69 to 1.82 Å. One O lies 0.77 Å from a 4-fold site of O, with 1 O at 1.44 Å, 1 Si at 1.76 Å and 1 In at 2.26 Å. Those two atoms are 1.76 Å apart.", "point_group": "C1, but within 0.15 Å of Cs", "atoms_Å": {"O#1": "0.000 0.000 0.000", "Si#2": "0.378 0.229 1.701", "O#3": "1.103 0.626 -0.677", "O#4": "1.867 -0.569 1.624", "O#5": "0.411 1.921 1.623", "O#6": "-1.089 -0.631 1.880", "O#7": "0.437 0.271 3.515", "In#8": "-1.251 -0.714 -1.741"}, "largest_force_left_eV/Å": 0.007}, "electrons_in_r²SCAN": {"net_spin_μB": 0, "least_gap_within_one_spin_at_the_k_point_eV": 2.91, "energies_of_other_net_spins_above_it_unrelaxed_eV": {"2 μB": 2.92}}, "top_of_the_host's_phonon_bands_in_r²SCAN": "697 cm⁻¹, from the force constants of a perfect cell of 168 sites. Those lack the long-range field of the longest longitudinal optical waves, which may lie higher, or in a gap. Without that field a gap among the optical bands can also close, and a mode in it then isn't listed.", "local_modes": [{"r²SCAN_wavenumber_cm⁻¹": 1008, "degeneracy": 1, "lies": "45% above the host's phonon bands", "motion": "It mainly stretches O#3–O#1.", "shares_of_its_kinetic_energy": {"O#3": 0.51, "O#1": 0.47}, "moves_for_a_longest_of_1": {"O#1": "-0.70 -0.40 0.53", "Si#2": "-0.06 -0.03 -0.02", "O#3": "0.73 0.41 -0.55", "O#6": "0.08 0.05 -0.06"}, "changes_of_bonds_with_those_moves": {"O#1–O#3": 1.95, "O#1–Si#2": -0.35, "O#1–In#8": -0.11, "Si#2–O#6": -0.16}, "isotopes_in_r²SCAN": [{"change": "¹⁸O in place of ¹⁶O at O#1", "wavenumber_cm⁻¹": 982, "shift_cm⁻¹": -26.6}, {"change": "¹⁸O in place of ¹⁶O at O#3", "wavenumber_cm⁻¹": 979, "shift_cm⁻¹": -28.8}], "by_method_cm⁻¹": {"r²SCAN": 1008, "HSE06": 1100, "PBEsol": 988, "RPBE": 973}, "methods'_range_as_%_of_their_mean": 12.5}, {"r²SCAN_wavenumber_cm⁻¹": 799, "degeneracy": 1, "lies": "15% above the host's phonon bands", "motion": "It mainly stretches O#4–Si#2.", "shares_of_its_kinetic_energy": {"Si#2": 0.4, "O#4": 0.37, "O#5": 0.1, "O#6": 0.04}, "moves_for_a_longest_of_1": {"Si#2": "-0.63 0.47 0.03", "O#3": "-0.02 -0.06 0.04", "O#4": "0.84 -0.54 -0.08", "O#5": "0.11 -0.51 0.04", "O#6": "0.32 0.08 -0.07"}, "changes_of_bonds_with_those_moves": {"Si#2–O#4": 1.78, "Si#2–O#5": -0.97, "Si#2–O#6": -0.63}, "isotopes_in_r²SCAN": [{"change": "³⁰Si in place of ²⁸Si at Si#2", "wavenumber_cm⁻¹": 788, "shift_cm⁻¹": -10.5}, {"change": "¹⁸O in place of ¹⁶O at O#4", "wavenumber_cm⁻¹": 786, "shift_cm⁻¹": -12.7}], "by_method_cm⁻¹": {"r²SCAN": 799, "HSE06": 796, "PBEsol": 770, "RPBE": 793}, "methods'_range_as_%_of_their_mean": 3.6}, {"r²SCAN_wavenumber_cm⁻¹": 793, "degeneracy": 1, "lies": "14% above the host's phonon bands", "shares_of_its_kinetic_energy": {"Si#2": 0.39, "O#5": 0.25, "O#6": 0.23}, "moves_for_a_longest_of_1": {"O#1": "-0.08 -0.04 -0.04", "Si#2": "0.54 0.76 -0.06", "O#3": "0.13 0.05 -0.11", "O#4": "-0.24 0.02 0.03", "O#5": "-0.01 -1.00 0.10", "O#6": "-0.78 -0.53 0.17", "O#7": "-0.03 -0.04 -0.03"}, "changes_of_bonds_with_those_moves": {"O#1–O#3": 0.23, "O#1–Si#2": 0.22, "Si#2–O#4": -0.34, "Si#2–O#5": -1.77, "Si#2–O#6": 1.8}, "isotopes_in_r²SCAN": [{"change": "³⁰Si in place of ²⁸Si at Si#2", "wavenumber_cm⁻¹": 783, "shift_cm⁻¹": -10.0}], "by_method_cm⁻¹": {"r²SCAN": 793, "HSE06": 801, "PBEsol": 766, "RPBE": 787}, "methods'_range_as_%_of_their_mean": 4.5}, {"r²SCAN_wavenumber_cm⁻¹": 759, "degeneracy": 1, "lies": "9% above the host's phonon bands", "motion": "It mainly stretches Si#2–O#1.", "shares_of_its_kinetic_energy": {"O#5": 0.24, "O#6": 0.22, "O#4": 0.21, "O#1": 0.19, "O#7": 0.07, "Si#2": 0.03}, "moves_for_a_longest_of_1": {"O#1": "-0.35 -0.20 -0.81", "Si#2": "0.12 0.04 0.23", "O#3": "0.12 0.07 -0.13", "O#4": "0.76 -0.55 -0.07", "O#5": "-0.12 0.99 -0.09", "O#6": "-0.82 -0.48 0.05", "O#7": "-0.03 -0.01 0.56"}, "changes_of_bonds_with_those_moves": {"O#1–O#3": 0.16, "O#1–Si#2": 1.13, "O#1–In#8": -0.89, "Si#2–O#4": 0.86, "Si#2–O#5": 0.95, "Si#2–O#6": 1.05, "Si#2–O#7": 0.33}, "isotopes_in_r²SCAN": [{"change": "¹⁸O in place of ¹⁶O at O#1", "wavenumber_cm⁻¹": 752, "shift_cm⁻¹": -6.6}, {"change": "³⁰Si in place of ²⁸Si at Si#2", "wavenumber_cm⁻¹": 758, "shift_cm⁻¹": -0.7}]}], "light_atoms_in_r²SCAN": [{"atom": "O#1", "neighbours_Å": {"O#3": 1.438, "Si#2": 1.758, "In#8": 2.26}, "principal_axes": [{"axis": "-0.69 -0.39 0.60", "force_constant_eV/Å²": 33.2, "own_wavenumber_cm⁻¹": 751, "quartiles_cm⁻¹": [360, 610, 1010]}, {"axis": "0.52 0.30 0.80", "force_constant_eV/Å²": 22.1, "own_wavenumber_cm⁻¹": 613, "quartiles_cm⁻¹": [510, 650, 700]}, {"axis": "-0.50 0.87 0.00", "force_constant_eV/Å²": 4.93, "own_wavenumber_cm⁻¹": 289, "quartiles_cm⁻¹": [190, 200, 370]}]}, {"atom": "Si#2", "neighbours_Å": {"O#4": 1.691, "O#5": 1.694, "O#6": 1.71, "O#1": 1.758, "O#7": 1.815}, "principal_axes": [{"axis": "-0.99 0.13 0.03", "force_constant_eV/Å²": 37.1, "own_wavenumber_cm⁻¹": 600, "quartiles_cm⁻¹": [350, 590, 800]}, {"axis": "-0.13 -0.99 0.01", "force_constant_eV/Å²": 36.7, "own_wavenumber_cm⁻¹": 598, "quartiles_cm⁻¹": [360, 550, 790]}, {"axis": "0.03 0.01 1.00", "force_constant_eV/Å²": 27.1, "own_wavenumber_cm⁻¹": 514, "quartiles_cm⁻¹": [380, 490, 660]}]}], "bonds_by_method_Å": {"O#1–O#3": {"r²SCAN": 1.438, "HSE06": 1.409, "PBEsol": 1.434, "RPBE": 1.448}, "mean from Si#2 to O#4, O#5, O#6 and O#1": {"r²SCAN": 1.713, "HSE06": 1.713, "PBEsol": 1.723, "RPBE": 1.718}}, "host_crystal": {"primitive_cell_Å": ["6.6346 0.0248 0.0275", "-1.6479 2.8543 0.0000", "1.6985 0.9806 8.6074"], "supercell_matrices": {"84 sites": [[1, 2, -1], [0, -2, -1], [-1, 2, 0]]}}, "run_times": ["r²SCAN relaxation, force constants and local modes, in VASP, in the small cell (85 atoms): 11,770 s on 16 vCPUs (AMD EPYC).", "HSE06 relaxation and displacements, in VASP, in the small cell (85 atoms): 3,359 s on 32 vCPUs (Intel Xeon).", "PBEsol relaxation and displacements, in VASP, in the small cell (85 atoms): 1,275 s on 16 vCPUs (Intel Xeon).", "RPBE relaxation and displacements, in VASP, in the small cell (85 atoms): 888 s on 16 vCPUs (Intel Xeon).", "r²SCAN single point at another spin, in VASP, in the small cell (85 atoms): 401 s on 16 vCPUs (AMD EPYC)."]}